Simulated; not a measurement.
{"formula": "BaInNbO5", "space_group": "C2/c", "property": "orbital make-up of the electronic states", "method": {"name": "r²SCAN, with Löwdin's projections of the states", "program": "our DFT code", "known_error": "In our tests on 61 crystals, our DFT code and VASP agreed within 0.05 eV on a centre and 1 point on a share nine times in ten, but another choice of orbitals often changes a share by 10 to 60% of itself, and typically moves a centre by 0.1 eV, or by 0.3 for an early metal's d and 0.7 for a metal's p."}, "notes": ["Our DFT code projects the states on free atoms' orbitals, made orthogonal by Löwdin's method, and our own script averages over energy, so counts and shares are approximate.", "A shell's centre is the mean energy of the middle 80% of its filled states, over all its element's atoms, and its marks are the means around their 10% and 90% points. Its count includes its share of the bonds, so a formally empty shell has one too.", "What a shell has below the lowest energy that is counted, as in the 2s bands of N, O and F, is left out, so its count can be short.", "Energies are from the valence-band top, and states are counted down to −12 eV, or −17 for Ba 5p and In 5s. A shell may have gaps between its marks, so its centre is a mean and needn't be a level. Weight in a distant band can pull a mark far out, and the centre too.", "The shares of the highest filled and the lowest empty state are means over any states that are degenerate with them. Those within 0.3 eV can differ, since a flatter band nearby can outweigh that state.", "The rest of the states lies in shells that aren't named, such as most elements' outer s, or in no orbital, as between the atoms. Most metals' empty p shells aren't projected on, so their neighbours' counts and shares take in part of that weight.", "The empty d shell of Ba is projected on for the shares, and not for the counts.", "The d shell of Ba is wide enough to take in part of the neighbours' states, so its weight in the filled states can be too high.", "These states are calculated without spin–orbit coupling, which would split Ba 5p and In 5p.", "The remaining notes are on the crystal's structure and ground state.", "In a wide-gap oxide of Ti, V, Nb, Ta, Mo or W, the gap in r²SCAN is typically 0 to 15% below the measured edge of absorption, by our tests."], "values": {"filled_shells": {"Ba 5p": {"electrons_per_atom": 5.9, "centre_eV": -10.25, "lower_mark_eV": -10.5, "upper_mark_eV": -9.1}, "In 5s": {"electrons_per_atom": 0.5, "centre_eV": -4.85, "lower_mark_eV": -5.4, "upper_mark_eV": -2.7}, "In 5p": {"electrons_per_atom": 0.8, "centre_eV": -2.87, "lower_mark_eV": -4.8, "upper_mark_eV": -1.2}, "Nb 4d": {"electrons_per_atom": 2.5, "centre_eV": -3.32, "lower_mark_eV": -4.9, "upper_mark_eV": -1.9}, "O 2p": {"electrons_per_atom": 5.0, "centre_eV": -1.87, "lower_mark_eV": -4.1, "upper_mark_eV": -0.5}}, "shares_within_0.3_eV_of_the_valence_band_top_percent": {"O 2p": 95, "Ba 5d": 1, "Nb 4d": 1, "In 5p": 1, "the rest": 2}, "shares_within_0.3_eV_of_the_conduction_band_bottom_percent": {"Nb 4d": 43, "In 5s": 22, "O 2p": 12, "Ba 5d": 2, "In 5p": 1, "the rest": 19}, "shares_of_the_highest_filled_state_percent": {"O 2p": 96, "Ba 5d": 1, "Nb 4d": 1, "In 5p": 1, "the rest": 2}, "shares_of_the_lowest_empty_state_percent": {"Nb 4d": 38, "In 5s": 25, "O 2p": 10, "Ba 5d": 2, "the rest": 25}}, "structure": {"cell": {"a": 7.225, "b": 9.796, "c": 7.72, "beta": 113.23}, "sites": [["Ba", "4e", 0, 0.3269, 0.25], ["In", "4e", 0, 0.6913, 0.25], ["Nb", "4a", 0, 0, 0], ["O", "4e", 0, 0.0469, 0.25], ["O", "8f", 0.0943, 0.1912, 0.5829], ["O", "8f", 0.2146, 0.4414, 0.9186]], "relaxed_in": "r²SCAN", "starting_structure": "a guess, made by putting other elements into a known structure and scaling its cell"}, "ground_state": {"method": "r²SCAN", "program": "our DFT code", "energy_above_hull_meV_per_atom": 108, "magnetic_order": "none"}, "notes_on_the_results": {"notes": ["The highest energy at which Ba 5p holds most of the states is −9.99 eV, and the next band begins 4.40 eV above that."]}, "run_times": {"this_property": ["Our DFT code, r²SCAN single point with density of states, 2 runs (16 atoms, 100 k-points, 800-point k-mesh for the density of states): 38 to 46 s each on 16 vCPUs (AMD EPYC).", "Of these, the runs added for the analysis of the shells (methods run: r²SCAN) used 12 vCPU-minutes.", "Of these, the runs added for the analysis of the band edges (methods run: r²SCAN) used 10 vCPU-minutes.", "A calculation may also rest on runs that weren't added for it."]}}